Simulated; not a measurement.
{"series": "Core-level shifts of the host's atoms around a guest on a site of Si next to an interstitial H in β-Si₃N₄", "what_changes": "the guest and the charge, and with them at times the shape or the kind of site", "about": "These values are gathered from the members' own records, and the series may have further members that aren't given here. A pair of members is compared in the methods that have both. The methods disagree on it if two put it in opposite orders, each by more than any stated margin, and it's otherwise too close to tell if one is within that margin. Signs are counted likewise. A percentage is null where the mean size is within the margin. Agreement between methods doesn't show that they're right.", "quantities": [{"quantity": "the N 1s shift of any N that is bonded to H, or else of the defect's own N, or else of the one whose bonds it changes most, or if our count of bonds finds none, of the one within 5.5 Å that has the largest initial-state shift, against its own site in the perfect crystal (or, if it's on none, the mean of the sites), in eV", "methods_and_checks": ["Each is a ΔSCF shift in VASP, with a whole core hole, on r²SCAN's structure in a cell of 168 sites, and is positive for a higher binding energy. A small v is a vacancy. This method missed its lab check: r²SCAN's shifts of hosts' atoms were a mean 56% off those measured for the same bonds at surfaces, at interfaces and in films, mostly too large at charged defects and too small at neutral ones, and its shifts of guests were 89% off. That of Si–H in silicon had the wrong sign, and no metal's line was checked."], "members": [{"member": "Al_Si–H_i(0)", "note": "The N is on or near a site of its own, 1.1 Å from the nearest part of the defect, and has 1 H at 1.06 Å, 2 Si at 1.78 Å and 1 Al at 1.92 Å. Another N shifts the other way, by -0.80 eV in r²SCAN.", "r²SCAN": 1.17, "HSE06": 1.17, "PBEsol": 1.07}, {"member": "B_Si–H_i(0)", "note": "The N is on or near a site of its own, 1.0 Å from the nearest part of the defect, and has 1 H at 1.01 Å and 2 Si at 1.71 Å. Another N shifts the other way, by +0.18 eV in r²SCAN.", "r²SCAN": -0.01, "HSE06": -0.03, "PBEsol": -0.06}, {"member": "C_Si–H_i(+1)", "note": "The N is on or near a site of its own, 1.0 Å from the nearest part of the defect, and has 1 H at 1.01 Å and 2 Si at 1.70 Å.", "r²SCAN": 0.37, "HSE06": 0.34, "PBEsol": 0.3}, {"member": "C_Si–H_i(-1)", "note": "The N is on or near a site of its own, 1.5 Å from the nearest part of the defect, and has 1 C at 1.54 Å and 2 Si at 1.75 to 1.76 Å.", "r²SCAN": -0.19, "HSE06": -0.17, "PBEsol": -0.17}, {"member": "C_Si–H_i(-3)", "note": "The N is on or near a site of its own, 1.5 Å from the nearest part of the defect, and has 1 C at 1.53 Å and 2 Si at 1.69 to 1.74 Å.", "r²SCAN": -1.31, "HSE06": -1.3, "PBEsol": -1.23}, {"member": "Ge_Si–H_i(+1)", "note": "The N is on or near a site of its own, 1.1 Å from the nearest part of the defect, and has 1 H at 1.08 Å, 2 Si at 1.81 to 1.82 Å and 1 Ge at 1.92 Å.", "r²SCAN": 2.17, "HSE06": 2.2, "PBEsol": 2.05}, {"member": "Ge_Si–H_i(-1)", "note": "The N is on or near a site of its own, 1.0 Å from the nearest part of the defect, and has 1 H at 1.01 Å and 2 Si at 1.69 Å.", "r²SCAN": -0.63, "HSE06": -0.66, "PBEsol": -0.67}, {"member": "Mg_Si–H_i(-1)", "note": "The N is on or near a site of its own, 1.0 Å from the nearest part of the defect, and has 1 H at 1.05 Å, 2 Si at 1.74 Å and 1 Mg at 2.03 Å. Another N shifts the other way, by -2.18 eV in r²SCAN.", "r²SCAN": 0.13, "HSE06": 0.12, "PBEsol": 0.06}, {"member": "P_Si–H_i(-2)", "note": "The N is on or near a site of its own, 1.0 Å from the nearest part of the defect, and has 1 H at 1.02 Å and 2 Si at 1.69 Å.", "r²SCAN": -1.14, "HSE06": -1.18, "PBEsol": -1.17}, {"member": "P_Si–H_i(0)", "note": "The N is on or near a site of its own, 1.0 Å from the nearest part of the defect, and has 1 H at 1.01 Å and 2 Si at 1.69 Å. Another N shifts the other way, by +0.26 eV in r²SCAN.", "r²SCAN": -0.13, "HSE06": -0.17, "PBEsol": -0.19}, {"member": "Ti_Si–H_i(+1)", "note": "The N is on or near a site of its own, 1.1 Å from the nearest part of the defect, and has 1 H at 1.07 Å, 2 Si at 1.78 to 1.79 Å and 1 Ti at 2.00 Å.", "r²SCAN": 1.6, "HSE06": 1.66, "PBEsol": 1.48}, {"member": "Ti_Si–H_i(-1)", "note": "The N is on or near a site of its own, 1.9 Å from the nearest part of the defect, and has 2 Si at 1.65 to 1.69 Å and 1 Ti at 1.91 Å.", "r²SCAN": -1.81, "HSE06": -1.79, "PBEsol": -1.72}], "agreement": {"margin": 0.1, "all methods": {"on_each_member's_sign": {"agree": 10, "disagree": 0, "too_close_to_tell": 2}, "on_each_pair's_order": {"agree": 64, "disagree": 0, "too_close_to_tell": 2}}, "HSE06 against r²SCAN": {"on_each_member's_sign": {"agree": 11, "disagree": 0, "too_close_to_tell": 1}, "on_each_pair's_order": {"agree": 65, "disagree": 0, "too_close_to_tell": 1}, "mean_difference": -0.0025, "mean_absolute_difference_as_percent_of_the_mean_size": 2.9, "mean_absolute_difference_in_changes_between_members_as_percent_of_their_mean_size": 2.6}, "PBEsol against r²SCAN": {"on_each_member's_sign": {"agree": 10, "disagree": 0, "too_close_to_tell": 2}, "on_each_pair's_order": {"agree": 64, "disagree": 0, "too_close_to_tell": 2}, "mean_difference": -0.0392, "mean_absolute_difference_as_percent_of_the_mean_size": 8.0, "mean_absolute_difference_in_changes_between_members_as_percent_of_their_mean_size": 5.7}}}, {"quantity": "the Si 2p shift of the defect's own Si, or else of the one whose bonds it changes most, or if our count of bonds finds none, of the one within 5.5 Å that has the largest initial-state shift, against its own site in the perfect crystal (or, if it's on none, the mean of the sites), in eV", "methods_and_checks": ["Each is a ΔSCF shift in VASP, with a whole core hole, on r²SCAN's structure in a cell of 168 sites, and is positive for a higher binding energy. A small v is a vacancy. This method missed its lab check: r²SCAN's shifts of hosts' atoms were a mean 56% off those measured for the same bonds at surfaces, at interfaces and in films, mostly too large at charged defects and too small at neutral ones, and its shifts of guests were 89% off. That of Si–H in silicon had the wrong sign, and no metal's line was checked. In our tests on a few gas molecules, the frozen core of this PAW file for Si made Si 2p shifts about 10% larger than all-electron ΔSCF's in PySCF with bonds to F or Cl, and about 20% with bonds to O."], "members": [{"member": "C_Si–H_i(-3)", "note": "The Si is on or near a site of its own, 2.0 Å from the nearest part of the defect, and has 4 N at 1.73 to 2.08 Å and 1 C at 2.00 Å.", "r²SCAN": -2.31, "HSE06": -2.28, "PBEsol": -2.24}, {"member": "Ge_Si–H_i(+1)", "note": "The Si is on or near a site of its own, 2.2 Å from the nearest part of the defect, and has 4 N at 1.70 to 1.81 Å. It was chosen for its initial-state shift.", "r²SCAN": 0.88, "HSE06": 0.9, "PBEsol": 0.85}, {"member": "P_Si–H_i(-2)", "note": "The Si is on or near a site of its own, 2.2 Å from the nearest part of the defect, and has 4 N at 1.74 to 1.81 Å and 1 P at 2.23 Å.", "r²SCAN": -1.78, "HSE06": -1.77, "PBEsol": -1.73}, {"member": "Ti_Si–H_i(+1)", "note": "The Si is on or near a site of its own, 2.2 Å from the nearest part of the defect, and has 4 N at 1.71 to 1.79 Å. It was chosen for its initial-state shift.", "r²SCAN": 0.82, "HSE06": 0.84, "PBEsol": 0.78}, {"member": "Ti_Si–H_i(-1)", "note": "The Si is on or near a site of its own, 3.0 Å from the nearest part of the defect, and has 4 N at 1.65 to 1.74 Å. It was chosen for its initial-state shift.", "r²SCAN": -1.0, "HSE06": -1.0, "PBEsol": -0.97}], "agreement": {"margin": 0.1, "all methods": {"on_each_member's_sign": {"agree": 5, "disagree": 0}, "on_each_pair's_order": {"agree": 9, "disagree": 0, "too_close_to_tell": 1}}, "HSE06 against r²SCAN": {"on_each_member's_sign": {"agree": 5, "disagree": 0}, "on_each_pair's_order": {"agree": 9, "disagree": 0, "too_close_to_tell": 1}, "mean_difference": 0.016, "mean_absolute_difference_as_percent_of_the_mean_size": 1.2, "mean_absolute_difference_in_changes_between_members_as_percent_of_their_mean_size": 0.8}, "PBEsol against r²SCAN": {"on_each_member's_sign": {"agree": 5, "disagree": 0}, "on_each_pair's_order": {"agree": 9, "disagree": 0, "too_close_to_tell": 1}, "mean_difference": 0.016, "mean_absolute_difference_as_percent_of_the_mean_size": 3.2, "mean_absolute_difference_in_changes_between_members_as_percent_of_their_mean_size": 3.3}}}]}